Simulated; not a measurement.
{"subject": "Diffusion of the Ru vacancy along the Σ9 (221)[1-10] symmetric tilt boundary of RuAl (CsCl type)", "series": ["Vacancies, alone or with a guest, diffusing along the Σ9 (221)[1-10] symmetric tilt boundary of RuAl (CsCl type), in which the moving element changes", "Diffusion of the Ru vacancy along grain boundaries of RuAl (CsCl type), in which the boundary changes"], "method": "Plane-wave PAW r²SCAN, at a cutoff of 450 eV, with no spin–orbit coupling, zero-point energy, tunnelling or entropy. The periodic cell has 144 sites and one defect, 8.9 Å from its images. Its size is fixed, as are the atoms at its second boundary, 12.2 Å away. The perfect crystal's cell has 128 sites, and meshes that are about as dense. A learned potential proposed the defect's forms and the hops between them, some of several atoms at once, within about 4.5 Å of the boundary. An optimiser of ours then relaxed on r²SCAN's forces the forms that might be lowest, and the forms and saddles of the lowest routes, aiming at 0.03 eV/Å, on 5 k-points and with a Gaussian smearing of 0.25 eV. Those runs had no spin. Each relaxed hop was traced from end to end, in steps that move no atom by more than about 1 Å, so a short one may have no points but its ends and its top. No frequencies were calculated. Each energy is a single point on 30 k-points, with a search for lower electronic states, extrapolated from a smearing of 0.15 eV. There the program solves a few k-points and interpolates to the rest, and the search's trials take a coarser mesh. The other methods are such single points on r²SCAN's deciding structures, on 30 k-points, scaled to their own volume of RuAl: PBEsol (360 eV, lengths × 0.9975) and RPBE (360 eV, lengths × 1.0131). Lengths, charges and moments are r²SCAN's. A route is a chain of hops that carries the defect on without end, at least partly along the named direction, and its migration barrier is its highest point over that defect's lowest form. Either element could hop into the vacancy, making antisites near it (up to three in the search's starts), so the defect is any such group that lacks one Ru atom, and it travels whole. Routes that need a second vacancy are left out. The clean boundary has the crystal's composition, and a strongly bound defect may mean that a real one doesn't. Each migration barrier counts from the lowest state in its own cell, so where the boundary binds the mover it can have a higher one than the crystal and still carry more.", "known_errors": "In random cases without a gap, a second search, twice as hard and on another potential, changed the easiest direction's value by 0.03 eV on average (2% of the mean value), and by over 0.1 eV in 4 of 32, and the other direction's by 0.02 eV on average (1% of the mean value), and by over 0.1 eV in 3 of 32. In tests, mostly of metals' grain boundaries, a new search in a cell of about twice the area changed the easiest direction's value by 0.15 eV on average (8% of the mean value), and by over 0.1 eV in 7 of 12, and the other direction's by 0.13 eV on average (6% of the mean value), and by over 0.1 eV in 3 of 11. One ordered boundary or interface at 0 K isn't a real one, which is more disordered and has many routes. ", "lab_check": "Too few measurements could be compared to pass or fail our migration barriers in conducting compounds. The mean error of r²SCAN was 1.56 eV for 3 loosely measured activation energies of guests in films of TiN (205% of their size, with all of ours too high). Such measurements disagree widely, and a film may have open gaps between its grains.", "clean_boundary": {"method": "r²SCAN", "crystal": "CsCl type", "sigma": 9, "disorientation_deg": 38.94, "energy_J_m2": 1.582, "excess_volume_A": 0.28, "work_of_separation_J_m2": 3.98, "roomiest_hole_radius_A": 2.03, "roomiest_hole_radius_in_the_bulk_A": 1.67, "repeat_in_coincidence_cells": 1, "found_by": "A search of 1,009 trials on interatomic potentials, ranked by the learned PET-MAD, varied the grains' slide, the boundary's number of atoms and its repeat, at the crystal's composition. r²SCAN relaxed the lowest candidates, and this is the lowest of those that ended soundly, or the simplest that ties with it. Another form lies within 3% of its energy."}, "in_the_perfect_crystal": [{"defect": "the Ru vacancy", "searched": {"PET-MAD": {"starts": 131, "forms": 74, "paths": 24}, "r²SCAN": {"forms": 8, "paths": 1}}, "forms": [{"form": "A", "emptiest_Ru_site_before_it_was_emptied": {"neighbours_A": {"Al": [2.58, 2.58, 2.58, 2.58, 2.58, 2.58, 2.58, 2.58], "Ru": [2.98, 2.98, 2.98, 2.98, 2.98, 2.98]}, "next_atom_beyond_those_A": 4.22, "Voronoi_volume_A3": 13.3}, "nearest_atom_to_that_site_now_A": 2.6, "over_the_lowest_form_eV": {"r²SCAN": 0.0}}, {"form": "B", "antisites": ["Al on Ru, 4.2 Å from the empty site", "Ru on Al, 2.6 Å from the empty site"], "element_of_the_empty_site": "Ru", "emptiest_Ru_site_before_it_was_emptied": {"neighbours_A": {"Al": [2.58, 2.58, 2.58, 2.58, 2.58, 2.58, 2.58, 2.58], "Ru": [2.98, 2.98, 2.98, 2.98, 2.98, 2.98]}, "next_atom_beyond_those_A": 4.22, "Voronoi_volume_A3": 13.3}, "nearest_atom_to_that_site_now_A": 2.35, "over_the_lowest_form_eV": {"r²SCAN": 1.75}}, {"form": "C", "antisites": ["Al on Ru, 3.0 Å from the empty site", "Ru on Al, 4.9 Å from the empty site"], "element_of_the_empty_site": "Ru", "emptiest_Ru_site_before_it_was_emptied": {"neighbours_A": {"Al": [2.58, 2.58, 2.58, 2.58, 2.58, 2.58, 2.58, 2.58], "Ru": [2.98, 2.98, 2.98, 2.98, 2.98, 2.98]}, "next_atom_beyond_those_A": 4.22, "Voronoi_volume_A3": 13.3}, "nearest_atom_to_that_site_now_A": 2.6, "over_the_lowest_form_eV": {"r²SCAN": 1.79}}, {"form": "D", "antisites": ["Al on Ru, 3.0 Å from the empty site", "Ru on Al, 2.6 Å from the empty site"], "element_of_the_empty_site": "Ru", "emptiest_Ru_site_before_it_was_emptied": {"neighbours_A": {"Al": [2.58, 2.58, 2.58, 2.58, 2.58, 2.58, 2.58, 2.58], "Ru": [2.98, 2.98, 2.98, 2.98, 2.98, 2.98]}, "next_atom_beyond_those_A": 4.22, "Voronoi_volume_A3": 13.3}, "nearest_atom_to_that_site_now_A": 2.43, "over_the_lowest_form_eV": {"r²SCAN": 1.82}}, {"form": "E", "antisites": ["Al on Ru, 3.0 Å from the empty site", "Ru on Al, 2.6 Å from the empty site"], "element_of_the_empty_site": "Ru", "emptiest_Ru_site_before_it_was_emptied": {"neighbours_A": {"Al": [2.58, 2.58, 2.58, 2.58, 2.58, 2.58, 2.58, 2.58], "Ru": [2.98, 2.98, 2.98, 2.98, 2.98, 2.98]}, "next_atom_beyond_those_A": 4.22, "Voronoi_volume_A3": 13.3}, "nearest_atom_to_that_site_now_A": 2.35, "over_the_lowest_form_eV": {"r²SCAN": 1.84}}, {"form": "F", "antisites": ["Al on Ru, 5.2 Å from the empty site", "Ru on Al, 4.9 Å from the empty site"], "element_of_the_empty_site": "Ru", "emptiest_Ru_site_before_it_was_emptied": {"neighbours_A": {"Al": [2.58, 2.58, 2.58, 2.58, 2.58, 2.58, 2.58, 2.58], "Ru": [2.98, 2.98, 2.98, 2.98, 2.98, 2.98]}, "next_atom_beyond_those_A": 4.22, "Voronoi_volume_A3": 13.3}, "nearest_atom_to_that_site_now_A": 2.41, "over_the_lowest_form_eV": {"r²SCAN": 1.91}}, {"form": "G", "antisites": ["Al on Ru, 5.2 Å from the empty site", "Ru on Al, 2.6 Å from the empty site"], "element_of_the_empty_site": "Ru", "emptiest_Ru_site_before_it_was_emptied": {"neighbours_A": {"Al": [2.58, 2.58, 2.58, 2.58, 2.58, 2.58, 2.58, 2.58], "Ru": [2.98, 2.98, 2.98, 2.98, 2.98, 2.98]}, "next_atom_beyond_those_A": 4.22, "Voronoi_volume_A3": 13.3}, "nearest_atom_to_that_site_now_A": 2.3, "over_the_lowest_form_eV": {"r²SCAN": 1.95}}, {"form": "H", "antisites": ["Al on Ru, 5.2 Å from the empty site", "Ru on Al, 2.6 Å from the empty site"], "element_of_the_empty_site": "Ru", "emptiest_Ru_site_before_it_was_emptied": {"neighbours_A": {"Al": [2.58, 2.58, 2.58, 2.58, 2.58, 2.58, 2.58, 2.58], "Ru": [2.98, 2.98, 2.98, 2.98, 2.98, 2.98]}, "next_atom_beyond_those_A": 4.22, "Voronoi_volume_A3": 13.3}, "nearest_atom_to_that_site_now_A": 2.32, "over_the_lowest_form_eV": {"r²SCAN": 2.03}}], "main_hops": [{"hop": 1, "between_forms": ["A", "A"], "atoms_that_move_A": [["Ru", 2.97]], "Ru_at_the_top": {"neighbours_A": {"Al": [2.38, 2.38, 2.38, 2.38]}, "next_atom_beyond_those_A": 3.29, "Voronoi_volume_A3": 17.7, "Bader_charge_e": -1.57}, "top_over_its_two_ends_eV": {"r²SCAN": [2.11, 2.11]}, "top_over_the_lowest_form_eV": {"r²SCAN": 2.11}}], "lowest_route_in_any_direction": {"hops_in_a_repeat": 1, "repeat_A": 2.98, "highest_hop": 1, "migration_barrier_eV": {"r²SCAN": 2.11, "PBEsol": 2.19, "RPBE": 1.96}}}], "at_the_boundary": [{"defect": "the Ru vacancy", "searched": {"PET-MAD": {"starts": 791, "forms": 255, "paths": 183}, "r²SCAN": {"forms": 8, "paths": 4}}, "forms": [{"form": "A", "emptiest_Ru_site_before_it_was_emptied": {"height_A": 2.19, "neighbours_A": {"Al": [2.34, 2.51, 2.51, 2.56, 2.56, 2.56, 2.58, 3.03], "Ru": [2.89, 2.98, 2.98, 3.11, 3.12, 3.12]}, "next_atom_beyond_those_A": 4.07, "Voronoi_volume_A3": 13.3}, "nearest_atom_to_that_site_now_A": 2.0, "over_the_lowest_form_eV": {"r²SCAN": 0.0}}, {"form": "B", "emptiest_Ru_site_before_it_was_emptied": {"height_A": 1.27, "neighbours_A": {"Al": [2.5, 2.5, 2.57, 2.68, 2.68, 2.77, 2.77], "Ru": [2.53, 2.75, 2.75, 2.95, 3.11]}, "next_atom_beyond_those_A": 3.95, "Voronoi_volume_A3": 13.8}, "nearest_atom_to_that_site_now_A": 2.28, "over_the_lowest_form_eV": {"r²SCAN": 0.4}}, {"form": "C", "antisites": ["Al on Ru, 3.1 Å from the empty site", "Ru on Al, 2.6 Å from the empty site"], "element_of_the_empty_site": "Ru", "emptiest_Ru_site_before_it_was_emptied": {"height_A": 2.19, "neighbours_A": {"Al": [2.34, 2.51, 2.51, 2.56, 2.56, 2.56, 2.58, 3.03], "Ru": [2.89, 2.98, 2.98, 3.11, 3.12, 3.12]}, "next_atom_beyond_those_A": 4.07, "Voronoi_volume_A3": 13.3}, "nearest_atom_to_that_site_now_A": 1.94, "over_the_lowest_form_eV": {"r²SCAN": 0.59}}, {"form": "D", "emptiest_Ru_site_before_it_was_emptied": {"height_A": 2.94, "neighbours_A": {"Al": [2.52, 2.61, 2.61, 2.66, 2.66, 2.69, 2.7, 3.02], "Ru": [2.75, 2.75, 2.89, 3.07, 3.09, 3.09]}, "next_atom_beyond_those_A": 4.18, "Voronoi_volume_A3": 14.0}, "nearest_atom_to_that_site_now_A": 2.48, "over_the_lowest_form_eV": {"r²SCAN": 0.61}}, {"form": "E", "emptiest_Ru_site_before_it_was_emptied": {"height_A": 4.17, "neighbours_A": {"Al": [2.52, 2.55, 2.56, 2.56, 2.58, 2.6, 2.6, 2.61], "Ru": [2.95, 2.95, 2.97, 2.98, 2.98, 3.07]}, "next_atom_beyond_those_A": 4.12, "Voronoi_volume_A3": 13.2}, "nearest_atom_to_that_site_now_A": 2.47, "over_the_lowest_form_eV": {"r²SCAN": 0.66}}, {"form": "F", "antisites": ["Al on Ru, 2.5 Å from the empty site"], "element_of_the_empty_site": "Al", "emptiest_Al_site_before_it_was_emptied": {"height_A": 0.0, "neighbours_A": {"Ru": [2.34, 2.34, 2.5, 2.5, 2.59, 2.59], "Al": [2.75, 2.75, 2.75, 2.75, 2.91]}, "next_atom_beyond_those_A": 3.9, "Voronoi_volume_A3": 12.7}, "nearest_atom_to_that_site_now_A": 1.8, "over_the_lowest_form_eV": {"r²SCAN": 0.69}}, {"form": "G", "antisites": ["Al on Ru, 4.1 Å from the empty site"], "atoms_between_sites": ["Ru"], "element_of_the_empty_site": "Ru", "emptiest_Ru_site_before_it_was_emptied": {"height_A": 2.19, "neighbours_A": {"Al": [2.34, 2.51, 2.51, 2.56, 2.56, 2.56, 2.58, 3.03], "Ru": [2.89, 2.98, 2.98, 3.11, 3.12, 3.12]}, "next_atom_beyond_those_A": 4.07, "Voronoi_volume_A3": 13.3}, "nearest_atom_to_that_site_now_A": 1.91, "over_the_lowest_form_eV": {"r²SCAN": 0.72}}, {"form": "H", "emptiest_Ru_site_before_it_was_emptied": {"height_A": 0.0, "neighbours_A": {"Al": [2.53, 2.53, 2.59, 2.59, 2.65, 2.65, 2.72, 2.72], "Ru": [2.95, 2.95, 3.12, 3.12, 3.12, 3.12]}, "next_atom_beyond_those_A": 4.18, "Voronoi_volume_A3": 14.1}, "nearest_atom_to_that_site_now_A": 2.51, "over_the_lowest_form_eV": {"r²SCAN": 0.99}}], "main_hops": [{"hop": 1, "between_forms": ["A", "D"], "atoms_that_move_A": [["Ru", 2.79]], "Ru_at_the_top": {"height_A": 2.08, "neighbours_A": {"Al": [2.43, 2.43, 2.65, 2.65, 2.68], "Ru": [2.86, 2.86, 3.03, 3.04]}, "next_atom_beyond_those_A": 3.41, "Voronoi_volume_A3": 17.2, "Bader_charge_e": -1.37}, "top_over_its_two_ends_eV": {"r²SCAN": [1.07, 0.46]}, "top_over_the_lowest_form_eV": {"r²SCAN": 1.07}}, {"hop": 2, "between_forms": ["B", "D"], "atoms_that_move_A": [["Ru", 2.68]], "Ru_at_the_top": {"height_A": 1.91, "neighbours_A": {"Al": [2.39, 2.4, 2.62, 2.64], "Ru": [2.7, 2.9]}, "next_atom_beyond_those_A": 3.16, "Voronoi_volume_A3": 17.8, "Bader_charge_e": -1.32}, "top_over_its_two_ends_eV": {"r²SCAN": [1.22, 1.01]}, "top_over_the_lowest_form_eV": {"r²SCAN": 1.61}}, {"hop": 3, "between_forms": ["A", "E"], "atoms_that_move_A": [["Ru", 2.95]], "Ru_at_the_top": {"height_A": 3.1, "neighbours_A": {"Al": [2.34, 2.35, 2.43, 2.47]}, "next_atom_beyond_those_A": 2.83, "Voronoi_volume_A3": 16.6, "Bader_charge_e": -1.68}, "top_over_its_two_ends_eV": {"r²SCAN": [2.06, 1.4]}, "top_over_the_lowest_form_eV": {"r²SCAN": 2.06}}, {"hop": 4, "between_forms": ["D", "E"], "atoms_that_move_A": [["Ru", 3.09]], "Ru_at_the_top": {"height_A": 3.55, "neighbours_A": {"Al": [2.38, 2.4, 2.4, 2.41]}, "next_atom_beyond_those_A": 3.14, "Voronoi_volume_A3": 18.0, "Bader_charge_e": -1.46}, "top_over_its_two_ends_eV": {"r²SCAN": [2.02, 1.96]}, "top_over_the_lowest_form_eV": {"r²SCAN": 2.62}}], "lowest_route_along_[1-10]": {"hops_in_a_repeat": 2, "repeat_A": {"[1-10]": 4.22, "[11-4]": 0.0}, "highest_hop": 2, "migration_barrier_eV": {"r²SCAN": 1.61, "PBEsol": 1.81, "RPBE": 1.58}}, "lowest_route_along_[11-4]": {"hops_in_a_repeat": 3, "repeat_A": {"[1-10]": 2.11, "[11-4]": 6.33}, "highest_hop": 4, "migration_barrier_eV": {"r²SCAN": 2.62, "PBEsol": 2.91, "RPBE": 2.53}}}], "result": {"in the perfect crystal": {"migration_barrier_eV": {"r²SCAN": 2.11, "PBEsol": 2.19, "RPBE": 1.96}}, "along [1-10]": {"migration_barrier_eV": {"r²SCAN": 1.61, "PBEsol": 1.81, "RPBE": 1.58}}, "along [11-4]": {"migration_barrier_eV": {"r²SCAN": 2.62, "PBEsol": 2.91, "RPBE": 2.53}}, "segregation_energy_eV_negative_if_bound": {"r²SCAN": -0.76, "PBEsol": -0.87, "RPBE": -0.75}, "easiest_top_over_the_lowest_state_in_the_perfect_crystal_eV": {"r²SCAN": 0.86, "PBEsol": 0.94, "RPBE": 0.83}, "easiest_direction_less_the_perfect_crystal_eV": {"r²SCAN": -0.49, "PBEsol": -0.38, "RPBE": -0.38}, "agreement": "The methods agree on the sign. In r²SCAN, PBEsol and RPBE the migration barrier is lower along the boundary. They span 0.11 eV, or 22% of the largest.", "with_the_segregation_energy_counted": {"about": "That difference plus the segregation energy is the change in the activation energy of the flux that this defect carries, while it's dilute and in equilibrium with the perfect crystal. A strongly bound one soon fills its sites, and then gains less. Another defect may carry more.", "easiest_direction_less_the_perfect_crystal_eV": {"r²SCAN": -1.25, "PBEsol": -1.25, "RPBE": -1.14}, "agreement": "The methods agree on the sign. In r²SCAN, PBEsol and RPBE that flux has a lower activation energy along the boundary. They span 0.11 eV, or 9% of the largest."}, "log10_rates": {"about": "The common logarithm of (kT/h) exp(−E/kT), per second, with that migration barrier as E. The prefactor is assumed, and entropies and correlation are left out, so it may be off by a few powers of ten. It's for a defect that is already there.", "at_100_C": {"easiest direction": {"r²SCAN": -8.9, "PBEsol": -11.6, "RPBE": -8.4, "spread": 3.2}, "perfect crystal": {"r²SCAN": -15.6, "PBEsol": -16.7, "RPBE": -13.6, "spread": 3.1}}, "at_400_C": {"easiest direction": {"r²SCAN": 1.1, "PBEsol": -0.4, "RPBE": 1.3, "spread": 1.7}, "perfect crystal": {"r²SCAN": -2.7, "PBEsol": -3.2, "RPBE": -1.5, "spread": 1.7}}}}, "structures": {"of": "the Ru vacancy, at the boundary, relaxed in r²SCAN", "cell_A": [[6.328, 6.328, 0.0], [-6.328, 6.328, 0.0], [0.0, 0.0, 24.4298]], "boundary_at_z_A": 12.21, "symbols": "Al Al Al Al Al Al Al Al Al Al Al Al Ru Ru Ru Ru Ru Ru Ru Ru Ru Al Al Al Al Al Al Al Al Al Al Al Al Al Al Al Al Al Al Al Al Al Al Al Al Al Al Al Al Al Al Al Al Al Al Al Al Al Al Al Al Al Al Al Al Al Al Al Al Al Al Al Al Al Al Al Al Al Al Al Al Ru Ru Ru Ru Ru Ru Ru Ru Ru Ru Ru Ru Ru Ru Ru Ru Ru Ru Ru Ru Ru Ru Ru Ru Ru Ru Ru Ru Ru Ru Ru Ru Ru Ru Ru Ru Ru Ru Ru Ru Ru Ru Ru Ru Ru Ru Ru Ru Ru Ru Ru Ru Ru Ru Ru Ru Ru Ru Ru Ru Ru Ru", "lowest_form_A": [[2.11, 9.14, 0.0], [2.11, 12.05, 0.0], [-0.0, 12.6, 1.67], [-0.0, 12.6, 22.76], [4.22, 2.82, 0.0], [4.22, 5.72, 0.0], [2.11, 6.27, 1.67], [2.11, 6.27, 22.76], [6.33, 9.14, 0.0], [6.33, 12.05, 0.0], [4.22, 12.6, 1.67], [4.22, 12.6, 22.76], [-0.0, 10.54, 0.0], [-0.0, 7.88, 1.26], [-0.0, 7.88, 23.16], [2.11, 4.21, 0.0], [2.11, 1.55, 1.26], [2.11, 1.55, 23.16], [4.22, 10.54, 0.0], [4.22, 7.88, 1.26], [4.22, 7.88, 23.16], [0.0, 9.95, 2.66], [0.0, 7.0, 3.7], [2.11, 10.52, 4.66], [2.11, 7.77, 5.54], [0.0, 11.2, 6.66], [0.0, 8.46, 7.61], [2.12, 11.96, 8.54], [2.05, 8.98, 9.58], [2.13, 6.36, 10.55], [0.0, 9.91, 12.51], [0.0, 7.14, 11.93], [2.1, 6.42, 13.84], [2.08, 9.06, 14.86], [2.11, 12.0, 15.89], [0.0, 8.48, 16.81], [0.0, 11.24, 17.77], [2.11, 7.79, 18.86], [2.11, 10.53, 19.77], [0.0, 7.02, 20.74], [0.0, 9.95, 21.77], [2.11, 3.62, 2.65], [2.11, 0.68, 3.69], [4.22, 4.19, 4.66], [4.22, 1.45, 5.54], [2.11, 4.85, 6.66], [2.11, 2.13, 7.57], [4.21, 5.64, 8.54], [4.27, 2.66, 9.57], [4.2, 0.03, 10.55], [2.08, 3.54, 12.24], [2.1, 0.6, 12.2], [4.23, 0.09, 13.84], [4.25, 2.73, 14.86], [4.22, 5.67, 15.89], [2.11, 2.16, 16.85], [2.11, 4.9, 17.76], [4.22, 1.46, 18.86], [4.22, 4.2, 19.77], [2.11, 0.7, 20.74], [2.11, 3.63, 21.77], [4.22, 9.95, 2.66], [4.22, 7.0, 3.69], [6.33, 10.53, 4.66], [6.33, 7.76, 5.56], [4.22, 11.18, 6.66], [4.22, 8.46, 7.57], [6.33, 11.94, 8.56], [6.33, 9.03, 9.57], [6.33, 6.41, 10.55], [4.25, 9.87, 12.24], [4.23, 6.93, 12.2], [6.33, 6.4, 13.88], [6.33, 9.09, 14.82], [6.33, 12.0, 15.89], [4.22, 8.49, 16.85], [4.22, 11.23, 17.76], [6.33, 7.79, 18.86], [6.33, 10.54, 19.77], [4.22, 7.02, 20.74], [4.22, 9.96, 21.77], [2.11, 11.23, 2.19], [2.11, 8.44, 2.94], [0.0, 11.96, 4.17], [0.0, 9.14, 5.1], [0.0, 6.34, 6.15], [2.1, 9.81, 7.15], [2.1, 7.0, 8.05], [-0.0, 10.56, 9.3], [2.08, 11.07, 10.94], [2.13, 8.49, 12.19], [2.14, 11.14, 13.48], [0.0, 7.74, 14.29], [0.0, 10.58, 15.19], [2.11, 7.04, 16.35], [2.11, 9.86, 17.3], [0.0, 6.35, 18.31], [0.0, 9.16, 19.32], [0.0, 11.98, 20.26], [2.11, 8.45, 21.48], [2.11, 11.24, 22.24], [4.22, 4.9, 2.19], [4.22, 2.12, 2.94], [2.11, 5.63, 4.17], [2.11, 2.81, 5.09], [2.11, -0.01, 6.11], [4.23, 3.49, 7.15], [4.23, 0.67, 8.05], [2.1, 4.2, 9.29], [2.14, 1.42, 10.02], [4.26, 4.74, 10.94], [4.2, 2.16, 12.19], [4.18, 4.81, 13.48], [2.11, 1.45, 14.39], [2.1, 4.24, 15.13], [4.22, 0.71, 16.35], [4.22, 3.53, 17.3], [2.11, 0.02, 18.32], [2.11, 2.83, 19.33], [2.11, 5.65, 20.26], [4.22, 2.12, 21.48], [4.22, 4.91, 22.24], [6.33, 11.23, 2.19], [6.33, 8.45, 2.94], [4.22, 11.96, 4.17], [4.22, 9.14, 5.09], [4.22, 6.32, 6.11], [6.33, 9.82, 7.13], [6.33, 7.01, 8.06], [4.22, 10.53, 9.29], [4.19, 7.75, 10.02], [6.33, 11.15, 10.98], [6.33, 8.43, 12.2], [6.33, 11.22, 13.44], [4.22, 7.78, 14.39], [4.22, 10.56, 15.13], [6.33, 7.06, 16.36], [6.33, 9.86, 17.29], [4.22, 6.35, 18.31], [4.22, 9.16, 19.33], [4.22, 11.98, 20.26], [6.33, 8.45, 21.49], [6.33, 11.24, 22.24]], "top_of_the_easiest_route_A": [[2.11, 9.14, 0.0], [2.11, 12.05, 0.0], [0.0, 12.6, 1.67], [0.0, 12.6, 22.76], [4.22, 2.82, 0.0], [4.22, 5.72, 0.0], [2.11, 6.27, 1.67], [2.11, 6.27, 22.76], [6.33, 9.14, 0.0], [6.33, 12.05, 0.0], [4.22, 12.6, 1.67], [4.22, 12.6, 22.76], [0.0, 10.54, 0.0], [0.0, 7.88, 1.26], [0.0, 7.88, 23.16], [2.11, 4.21, 0.0], [2.11, 1.55, 1.26], [2.11, 1.55, 23.16], [4.22, 10.54, 0.0], [4.22, 7.88, 1.26], [4.22, 7.88, 23.16], [0.0, 9.95, 2.65], [0.01, 7.02, 3.69], [2.12, 10.53, 4.66], [2.12, 7.78, 5.56], [0.02, 11.25, 6.6], [0.02, 8.43, 7.56], [2.17, 11.98, 8.6], [2.24, 8.98, 9.54], [2.13, 6.35, 10.53], [-0.07, 9.8, 12.69], [-0.01, 6.94, 12.21], [2.09, 6.44, 13.87], [2.08, 9.1, 14.85], [2.1, 11.9, 15.76], [-0.02, 8.45, 16.86], [-0.02, 11.2, 17.79], [2.1, 7.77, 18.87], [2.1, 10.52, 19.78], [-0.01, 7.01, 20.75], [-0.01, 9.95, 21.78], [2.11, 3.62, 2.66], [2.12, 0.69, 3.7], [4.23, 4.2, 4.64], [4.23, 1.44, 5.56], [2.12, 4.89, 6.66], [2.12, 2.14, 7.57], [4.21, 5.67, 8.55], [4.26, 2.74, 9.59], [4.29, 0.08, 10.51], [2.15, 3.53, 11.96], [2.1, 0.55, 12.17], [4.18, 0.01, 13.85], [4.2, 2.71, 14.85], [4.2, 5.65, 15.89], [2.09, 2.14, 16.83], [2.1, 4.89, 17.76], [4.21, 1.44, 18.86], [4.21, 4.19, 19.78], [2.1, 0.68, 20.72], [2.1, 3.62, 21.77], [4.23, 9.95, 2.66], [4.22, 7.02, 3.69], [6.34, 10.51, 4.65], [6.34, 7.77, 5.58], [4.23, 11.24, 6.67], [4.24, 8.44, 7.57], [6.34, 11.98, 8.56], [6.34, 9.11, 9.57], [6.29, 6.59, 10.6], [4.23, 9.85, 12.13], [4.19, 6.96, 12.23], [6.32, 6.32, 13.87], [6.32, 9.0, 14.89], [6.31, 11.98, 15.92], [4.22, 8.46, 16.86], [4.21, 11.2, 17.76], [6.32, 7.76, 18.87], [6.32, 10.52, 19.79], [4.21, 7.01, 20.75], [4.21, 9.95, 21.78], [2.12, 11.24, 2.19], [2.12, 8.45, 2.94], [0.01, 11.98, 4.14], [0.0, 9.15, 5.1], [0.01, 6.32, 6.11], [2.11, 9.86, 7.16], [2.12, 7.02, 8.05], [0.7, 10.65, 10.31], [0.06, 7.84, 10.05], [2.08, 8.49, 12.15], [2.11, 11.06, 13.26], [-0.02, 7.74, 14.41], [-0.04, 10.54, 15.26], [2.09, 7.04, 16.36], [2.1, 9.84, 17.3], [-0.01, 6.32, 18.33], [-0.01, 9.14, 19.34], [-0.01, 11.96, 20.27], [2.1, 8.44, 21.49], [2.11, 11.24, 22.24], [4.22, 4.91, 2.19], [4.22, 2.12, 2.94], [2.12, 5.64, 4.16], [2.12, 2.82, 5.1], [2.12, 0.0, 6.13], [4.25, 3.53, 7.13], [4.24, 0.74, 8.07], [2.18, 4.22, 9.25], [2.12, 1.45, 10.03], [4.46, 4.79, 10.97], [4.2, 2.08, 12.21], [4.12, 4.8, 13.46], [2.09, 1.41, 14.37], [2.06, 4.22, 15.12], [4.18, 0.68, 16.36], [4.19, 3.51, 17.3], [2.1, -0.01, 18.27], [2.1, 2.81, 19.33], [2.1, 5.63, 20.26], [4.21, 2.11, 21.48], [4.21, 4.9, 22.24], [6.33, 11.24, 2.19], [6.34, 8.45, 2.96], [4.23, 11.97, 4.17], [4.22, 9.15, 5.11], [4.23, 6.32, 6.11], [6.34, 9.84, 7.14], [6.36, 7.0, 8.12], [4.2, 10.55, 9.24], [4.24, 7.76, 10.04], [6.33, 11.14, 10.98], [6.35, 8.49, 12.26], [6.34, 11.11, 13.52], [4.2, 7.76, 14.41], [4.24, 10.52, 15.16], [6.33, 6.99, 16.38], [6.32, 9.84, 17.31], [4.2, 6.33, 18.32], [4.21, 9.14, 19.33], [4.21, 11.96, 20.26], [6.32, 8.44, 21.49], [6.32, 11.23, 22.24]]}, "run_times": ["search for forms and paths on the learned potential PET-MAD (143 atoms): 2,914 s on 16 vCPUs (AMD EPYC).", "r²SCAN relaxations of forms, paths and saddles in the DFT code, 15 runs (127 to 143 atoms): 159 to 2,284 s each on 8 vCPUs (AMD EPYC, Intel Xeon).", "search for forms and paths on the learned potential PET-MAD, 5 runs (127 to 143 atoms): 2 to 650 s each on 8 vCPUs (AMD EPYC, Intel Xeon).", "r²SCAN single point, with a search for lower electronic states, in the DFT code, 23 runs (127 to 144 atoms): 28 to 63 s each on one H200.", "PBEsol stresses of the perfect crystal, for its lattice, in the DFT code (2 atoms): 5 s on 16 vCPUs (AMD EPYC).", "PBEsol single point, with a search for lower electronic states, in the DFT code, 7 runs (127 to 144 atoms): 16 to 19 s each on one H200.", "RPBE stresses of the perfect crystal, for its lattice, in the DFT code (2 atoms): 5 s on 16 vCPUs (AMD EPYC).", "RPBE single point, with a search for lower electronic states, in the DFT code, 7 runs (127 to 144 atoms): 17 to 22 s each on one H200."]}